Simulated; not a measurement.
{"series": "Core-level shifts of the host's atoms around a guest on a site of N next to an interstitial N in wurtzite GaN", "what_changes": "the guest and the charge, and with them at times the shape or the kind of site", "about": "These values are gathered from the members' own records, and the series may have further members that aren't given here. A pair of members is compared in the methods that have both. The methods disagree on it if two put it in opposite orders, each by more than any stated margin, and it's otherwise too close to tell if one is within that margin. Signs are counted likewise. A percentage is null where the mean size is within the margin. Agreement between methods doesn't show that they're right.", "quantities": [{"quantity": "the Ga 2p shift of the defect's own Ga, or else of the one whose bonds it changes most, or if our count of bonds finds none, of the one within 5.5 Å that has the largest initial-state shift, against its own site in the perfect crystal (or, if it's on none, the mean of the sites), in eV", "methods_and_checks": ["Each is a ΔSCF shift in VASP, with a whole core hole, on r²SCAN's structure in a cell of 156 sites, and is positive for a higher binding energy. A small v is a vacancy. This method missed its lab check: r²SCAN's shifts of hosts' atoms were a mean 56% off those measured for the same bonds at surfaces, at interfaces and in films, mostly too large at charged defects and too small at neutral ones, and its shifts of guests were 89% off. That of Si–H in silicon had the wrong sign, and no metal's line was checked."], "members": [{"member": "P_N–N_i(+1)", "note": "The Ga is part of the defect itself, on no site of Ga's own or sharing one, and has 3 N at 1.87 to 2.26 Å, 1 P at 2.11 Å and 2 Ga at 2.59 to 2.62 Å.", "r²SCAN": 0.71, "HSE06": 0.75, "PBEsol": 0.66}, {"member": "P_N–N_i(-1)", "note": "The Ga is on or near a site of its own, 2.2 Å from the nearest part of the defect, and has 3 N at 1.94 to 1.95 Å and 1 P at 2.21 Å. The two parts aren't bonded to each other, but lie on opposite sides of one Ga.", "r²SCAN": -0.47, "HSE06": -0.48, "PBEsol": -0.46}, {"member": "S_N–N_i(0)", "note": "The Ga is on or near a site of its own, 2.2 Å from the nearest part of the defect, and has 3 N at 1.92 Å and 1 S at 2.24 Å. Another Ga's initial-state shift in r²SCAN is the other way, -0.57 eV against this one's +0.49. The two parts aren't bonded to each other, but lie on opposite sides of one Ga.", "r²SCAN": 0.37, "HSE06": 0.38, "PBEsol": 0.35}], "agreement": {"margin": 0.1, "all methods": {"on_each_member's_sign": {"agree": 3, "disagree": 0}, "on_each_pair's_order": {"agree": 3, "disagree": 0}}, "HSE06 against r²SCAN": {"on_each_member's_sign": {"agree": 3, "disagree": 0}, "on_each_pair's_order": {"agree": 3, "disagree": 0}, "mean_difference": 0.0133, "mean_absolute_difference_as_percent_of_the_mean_size": 3.9, "mean_absolute_difference_in_changes_between_members_as_percent_of_their_mean_size": 4.2}, "PBEsol against r²SCAN": {"on_each_member's_sign": {"agree": 3, "disagree": 0}, "on_each_pair's_order": {"agree": 3, "disagree": 0}, "mean_difference": -0.02, "mean_absolute_difference_as_percent_of_the_mean_size": 5.2, "mean_absolute_difference_in_changes_between_members_as_percent_of_their_mean_size": 5.1}}}, {"quantity": "the N 1s shift of any N that is bonded to H, or else of the defect's own N, or else of the one whose bonds it changes most, or if our count of bonds finds none, of the one within 5.5 Å that has the largest initial-state shift, against its own site in the perfect crystal (or, if it's on none, the mean of the sites), in eV", "methods_and_checks": ["Each is a ΔSCF shift in VASP, with a whole core hole, on r²SCAN's structure in a cell of 156 sites, and is positive for a higher binding energy. A small v is a vacancy. This method missed its lab check: r²SCAN's shifts of hosts' atoms were a mean 56% off those measured for the same bonds at surfaces, at interfaces and in films, mostly too large at charged defects and too small at neutral ones, and its shifts of guests were 89% off. That of Si–H in silicon had the wrong sign, and no metal's line was checked."], "members": [{"member": "P_N–N_i(+1)", "note": "The N is on or near a site of its own, 1.7 Å from the nearest part of the defect, and has 1 P at 1.74 Å and 3 Ga at 1.97 to 2.05 Å.", "r²SCAN": 0.96, "HSE06": 0.97, "PBEsol": 0.89}, {"member": "P_N–N_i(-1)", "note": "The N is part of the defect itself, on no site of N's own or sharing one, and has 1 N at 1.44 Å and 3 Ga at 1.87 to 2.05 Å. The two parts aren't bonded to each other, but lie on opposite sides of one Ga.", "r²SCAN": -0.57, "HSE06": -0.63, "PBEsol": -0.5}, {"member": "S_N–N_i(0)", "note": "The N is part of the defect itself, on no site of N's own or sharing one, and has 1 N at 1.44 Å and 3 Ga at 1.87 to 2.01 Å. Another N's initial-state shift in r²SCAN is the other way, +0.19 eV against this one's -0.45. The two parts aren't bonded to each other, but lie on opposite sides of one Ga.", "r²SCAN": -0.17, "HSE06": -0.22, "PBEsol": -0.1}], "agreement": {"margin": 0.1, "all methods": {"on_each_member's_sign": {"agree": 2, "disagree": 0, "too_close_to_tell": 1}, "on_each_pair's_order": {"agree": 3, "disagree": 0}}, "HSE06 against r²SCAN": {"on_each_member's_sign": {"agree": 3, "disagree": 0}, "on_each_pair's_order": {"agree": 3, "disagree": 0}, "mean_difference": -0.0333, "mean_absolute_difference_as_percent_of_the_mean_size": 7.1, "mean_absolute_difference_in_changes_between_members_as_percent_of_their_mean_size": 4.6}, "PBEsol against r²SCAN": {"on_each_member's_sign": {"agree": 2, "disagree": 0, "too_close_to_tell": 1}, "on_each_pair's_order": {"agree": 3, "disagree": 0}, "mean_difference": 0.0233, "mean_absolute_difference_as_percent_of_the_mean_size": 12.4, "mean_absolute_difference_in_changes_between_members_as_percent_of_their_mean_size": 9.2}}}]}